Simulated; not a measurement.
{"series": "Adsorption of O3 on bare HfO₂", "what_changes": "its form and face", "about": "These values are gathered from the members' own records, and the series may have further members that aren't given here. A pair of members is compared in the methods that have both. The methods disagree on it if two put it in opposite orders, each by more than any stated margin, and it's otherwise too close to tell if one is within that margin. Signs are counted likewise. A percentage is null where the mean size is within the margin. Agreement between methods doesn't show that they're right.", "quantities": [{"quantity": "adsorption energy, in eV", "methods_and_checks": ["Plane-wave PAW DFT, with one adsorbate in a periodic slab's cell. A learned potential proposed the poses, r²SCAN+rVV10 relaxed the best, and the other functionals took its lowest structure, which they relaxed again on metals and left as it was elsewhere, so another form may be lower in them. Each value is for the lowest structure found in which the adsorbate stays whole, counted from the clean slab and the free adsorbate, and is negative for binding. A member that reacted in every start, or in effect in its lowest structure, is missing. Reactions weren't searched for and no barrier was calculated, so a member with no remark on a lower product may be only metastable too. Members can also differ in their cell, as each one's coverage shows, and unlike surfaces in their slab's thickness and in how fully they're ended."], "members": [{"member": "bare monoclinic HfO₂(-111)", "note": "0.8 per nm²; O bonded to the surface's Hf at 2.14 Å", "r²SCAN+rVV10": -1.31, "rev-vdW-DF2": -0.85, "RPBE-D3": -0.53, "HSE06-D3": -1.01, "ωB97M-V": -1.11}, {"member": "bare monoclinic HfO₂(001)", "note": "0.9 per nm²; O bonded to the surface's Hf at 2.09 Å, with 1 Hf–O bond of the slab opened; counted from a metastable form of the clean slab; the search also met a lower product of a reaction, at -1.97 eV in r²SCAN+rVV10", "r²SCAN+rVV10": -1.88, "rev-vdW-DF2": -1.46, "RPBE-D3": -0.94, "HSE06-D3": -1.8, "ωB97M-V": -1.94}, {"member": "bare amorphous HfO₂", "note": "0.8 per nm²; O bonded to the surface's Hf at 2.03 Å; its class is unchecked against measurements", "r²SCAN+rVV10": -1.51, "rev-vdW-DF2": -1.28, "RPBE-D3": -0.85, "HSE06-D3": -1.23, "ωB97M-V": -1.27}], "agreement": {"margin": 0.05, "all methods": {"on_each_member's_sign": {"agree": 3, "disagree": 0}, "on_each_pair's_order": {"agree": 3, "disagree": 0}}, "rev-vdW-DF2 against r²SCAN+rVV10": {"on_each_member's_sign": {"agree": 3, "disagree": 0}, "on_each_pair's_order": {"agree": 3, "disagree": 0}, "mean_difference": 0.37, "mean_absolute_difference_as_percent_of_the_mean_size": 23.6, "mean_absolute_difference_in_changes_between_members_as_percent_of_their_mean_size": 40.4}, "RPBE-D3 against r²SCAN+rVV10": {"on_each_member's_sign": {"agree": 3, "disagree": 0}, "on_each_pair's_order": {"agree": 3, "disagree": 0}, "mean_difference": 0.793, "mean_absolute_difference_as_percent_of_the_mean_size": 50.6, "mean_absolute_difference_in_changes_between_members_as_percent_of_their_mean_size": 49.1}, "HSE06-D3 against r²SCAN+rVV10": {"on_each_member's_sign": {"agree": 3, "disagree": 0}, "on_each_pair's_order": {"agree": 3, "disagree": 0}, "mean_difference": 0.22, "mean_absolute_difference_as_percent_of_the_mean_size": 14.0, "mean_absolute_difference_in_changes_between_members_as_percent_of_their_mean_size": 38.6}, "ωB97M-V against r²SCAN+rVV10": {"on_each_member's_sign": {"agree": 3, "disagree": 0}, "on_each_pair's_order": {"agree": 3, "disagree": 0}, "mean_difference": 0.127, "mean_absolute_difference_as_percent_of_the_mean_size": 10.6, "mean_absolute_difference_in_changes_between_members_as_percent_of_their_mean_size": 52.6}}}]}